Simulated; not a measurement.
{"material": "Pm-3m PrHg(100) on P4₂/mnm GeO₂(100)", "family": "metals on semiconductors and insulators", "design": {"substrate": "GeO2", "film": "PrHg", "fit": 1}, "method": "One abrupt interface between two stoichiometric slabs in vacuum, at 0 K, with the film strained to the substrate. Indices are on the axes of each space group's standard setting. Each crystal was relaxed beforehand in r²SCAN+rVV10 in VASP. The learned potential PET-MAD ranked its faces and endings, and with D3 chose the arrangement, and but for magnetic metals and some other magnets set the film's thinning and inner displacements and each slab's far face, which DFT holds as they are. r²SCAN+rVV10 in our DFT code (PAW, 480 eV, dipole correction) relaxed up to 6 Å on each side of the interface, and the same atoms of each slab alone, for up to three pairs of endings. The values are those of the pair with the highest work of separation less the cost of its two cuts, which is the potential's less what the bare slabs gain in DFT. Band edges are those of the unstrained bulk crystals in HSE06, plus any spin–orbit shift from r²SCAN in VASP, lined up by the atoms' potentials in each slab's middle, and followed to the interface along any field there.", "check_against_measurements": {"summary": "The barriers were compared with published measurements on 249 pairs, whatever face was measured and with a pair's two barriers related by its measured gap, and were 0.45 eV off for electrons and 0.53 for holes (root mean square), with the largest misses on wide gaps. Their differences between two substrates under one metal beat predicting none, though for electrons only narrowly without the gaps of over 5 eV, but those between two metals on one substrate didn't: they were 0.44 eV off against 0.38, though 70% of those measured at 0.2 eV or more had the right sign. The works were compared with those of 62 pairs, mostly from liquid drops on ceramics or glass and then raised by 28% (the median by which the solid metals' calculated surface energies exceed their liquids' measured surface tensions), and were 0.76 J/m² too high on average, most of all on nitrides, SiC and diamond, and their differences were worse than predicting none (1.04 against 0.54 J/m²). The dipole is unchecked. Where two metals' barriers were calculated to differ by 0.65 eV or more, the measured difference was typically a third of that, so a ranking of metals is the calculation's, and may not hold in real contacts. The 25 electron barriers that were calculated at 0.6 eV or less, with 1.5 eV or more for holes, were 0.5 eV too low on average. About a fifth of the library was added after this comparison: most of its magnets, ordered alloys and semimetals, every crystal of over 24 atoms, and those with Pr, Nd or a noble gas. Eleven electron barriers with those metals, seven of them Cr's, were then 0.77 eV off, or 0.43 without Cr on BN, which was 2.2 eV too low. Three more were stopped unfinished.", "properties": {"electron barrier": {"bar": "missed, with an error in a change of substrate of 0.63 eV, against a bar of 0.40 and 1.31 for predicting no change", "least_change_taken_as_resolved": "0.65 eV"}, "hole barrier": {"bar": "missed, with an error in a change of substrate of 0.80 eV, against a bar of 0.40 and 1.71 for predicting no change", "least_change_taken_as_resolved": "0.8 eV"}}, "failed": {"a barrier's change between two metals on one substrate": "an error of 0.44 eV, against a bar of 0.40 and 0.38 for predicting no change", "work of separation": "an error in a change of 1.04 J/m², against a bar of 0.45 and 0.54 for predicting no change"}}, "known_limit": "Against measurements of liquid metals on crystals with a gap, this method's works of separation did worse than predicting no change. They are those of ideal, clean faces, and can be many times the measured ones, above all on diamond, SiC and nitrides.", "warnings": ["The 4f electrons of Pr are held in the core, as for a trivalent atom, by pslibrary's PAW files with an added f projector that was set by agreement with VASP.", "Nothing tests how far the two crystals would react in time, or whether this interface could be grown. Other faces, endings or oxygen contents can give very different values."], "caution": "Some of these results are doubtful; see the notes after them.", "substrate": {"formula": "GeO2", "space_group": "P4_2/mnm", "lattice_lengths_A": [4.4, 4.4, 2.875], "face": "(100)", "cells_in_the_ending": 1, "outer_planes_before_relaxing": "O, Ge at 0.9 Å, O at 1.7 Å, O at 2.2 Å", "on_the_relaxed_bare_face": "each element's outermost atom lies at a depth of 0.0 Å for O and 1.0 Å for Ge", "hse06_gap_eV": 3.75, "r2scan_rvv10_gap_without_spin_orbit_coupling_eV": 2.51, "spin_orbit_coupling_included": true, "bare_ionisation_energy_eV": 9.58, "bare_electron_affinity_eV": 5.83}, "film": {"formula": "PrHg", "space_group": "Pm-3m", "lattice_lengths_A": [3.825, 3.825, 3.825], "face": "(100)", "cells_in_the_ending": 1, "outer_planes_before_relaxing": "Pr, Hg at 1.9 Å", "on_the_relaxed_bare_face": "each element's outermost atom lies at a depth of 0.0 Å for Pr and 1.5 Å for Hg", "note": "The lattice lengths are the unstrained crystal's, and the bare levels the strained film's.", "bare_work_function_eV": 3.06}, "fit": "5 cells of PrHg(100) on 6 of GeO₂(100), with [02-1] along [001], in 75.9 Å² and 184 atoms; the film is strained by +2.9% and +0.9% in the plane and −3.5% along its normal", "values": {"electron_barrier_eV": -0.1, "hole_barrier_eV": 3.85, "work_of_separation_J_per_m2": 3.37, "shortest_distance_across_A": 2.3, "interface_dipole_eV": -2.66}, "standard_errors": {"electron_barrier_eV": 0.2, "hole_barrier_eV": 0.2, "interface_dipole_eV": 0.2}, "definitions": {"electron_barrier_eV": "The substrate's conduction edge less the Fermi level.", "hole_barrier_eV": "The Fermi level less the substrate's valence edge.", "work_of_separation_J_per_m2": "The energy to part the interface into two relaxed slabs, with the film still strained.", "shortest_distance_across_A": "The shortest distance between an atom of the substrate and one of the film.", "interface_dipole_eV": "How far joining raises the film's levels against the substrate's, from where a common vacuum level puts them.", "standard_errors": "Rough allowances for tied endings, a field in a slab, charge in r²SCAN's bands or a semimetal's gap on the k-mesh. They aren't statistical, and leave out the method's own error."}, "search": ["the learned potential PET-MAD, with D3's dispersion, relaxed 32 placings of 2 pairs of endings, and has a work of separation of 3.57 J/m² for this one", "GeO₂ ends, before relaxing and in one cell of its face, in O, Ge at 0.9 Å, O at 1.7 Å, O at 2.2 Å", "PrHg ends, before relaxing and in one cell of its face, in Pr, Hg at 1.9 Å", "the potential has no spin, and was given La in place of Pr"], "other_endings": [], "bonding": "shortest distance across 2.30 Å (Pr–O, the film's atom first); contacts within 1.17 times their covalent radii and 0.7 Å of both atoms' shortest: Pr–O 18.4 per nm² at 2.30–2.69 Å, Pr–Ge 1.3 per nm² at 2.91 Å", "structure": {"cell_A": [[8.626, 0.0, 0.0], [0.0, 8.799, 0.0], [0.0, 0.0, 46.08]], "symbols": "O Ge O O Ge O O Ge O O Ge O O Ge O O Ge O O Ge O O Ge O O Ge O O Ge O O Ge O O Ge O O Ge O O Ge O O Ge O O Ge O O Ge O O Ge O O Ge O O Ge O O Ge O O Ge O O Ge O O Ge O O Ge O O Ge O O Ge O O Ge O O Ge O O Ge O O Ge O O Ge O O Ge O O Ge O O Ge O O Ge O O Ge O O Ge O O Ge O O Ge O O Ge O O Ge O O Ge O O Ge O O Ge O O Ge O O Ge O O Ge O Hg Pr Hg Pr Hg Pr Hg Pr Hg Pr Hg Pr Hg Pr Hg Pr Hg Pr Hg Pr Hg Pr Hg Pr Hg Pr Hg Pr Hg Pr Hg Pr Hg Pr Hg Pr Hg Pr Hg Pr", "substrate_atoms": 144, "positions_from_the_learned_potential_A": [[8.62, 1.6, 6.74], [1.44, 2.12, 7.71], [0.0, 3.2, 8.48], [1.44, 0.92, 9.09], [0.0, 0.0, 9.91], [1.44, 3.54, 10.75], [8.63, 1.34, 11.26], [1.44, 2.2, 12.11], [0.0, 3.06, 12.97], [1.44, 0.86, 13.45], [0.0, 0.0, 14.31], [1.44, 3.54, 15.17], [0.0, 1.34, 15.65], [1.44, 2.2, 16.51], [0.0, 3.06, 17.37], [1.44, 0.86, 17.85], [0.0, 0.0, 18.71], [1.43, 3.56, 19.6], [8.6, 1.32, 20.12], [1.42, 2.21, 20.91], [8.58, 3.03, 21.85], [1.47, 0.88, 22.28], [0.04, 0.04, 23.1], [7.96, 6.81, 25.15], [8.62, 6.0, 6.74], [1.44, 6.52, 7.71], [0.0, 7.6, 8.48], [1.44, 5.32, 9.09], [0.0, 4.4, 9.91], [1.44, 7.94, 10.75], [8.63, 5.74, 11.26], [1.44, 6.6, 12.11], [0.0, 7.46, 12.97], [1.44, 5.26, 13.45], [0.0, 4.4, 14.31], [1.44, 7.94, 15.17], [0.0, 5.74, 15.65], [1.44, 6.6, 16.51], [0.0, 7.46, 17.37], [1.44, 5.26, 17.85], [0.0, 4.4, 18.71], [1.45, 7.97, 19.6], [8.6, 5.75, 20.1], [1.45, 6.61, 20.84], [0.03, 7.5, 21.78], [1.43, 5.38, 22.18], [0.0, 4.37, 23.26], [2.28, 1.68, 25.64], [2.87, 1.6, 6.74], [4.31, 2.12, 7.71], [2.88, 3.2, 8.48], [4.31, 0.92, 9.09], [2.88, 0.0, 9.91], [4.31, 3.54, 10.75], [2.88, 1.34, 11.26], [4.31, 2.2, 12.11], [2.88, 3.06, 12.97], [4.31, 0.86, 13.45], [2.88, 0.0, 14.31], [4.31, 3.54, 15.17], [2.88, 1.34, 15.65], [4.31, 2.2, 16.51], [2.88, 3.06, 17.37], [4.31, 0.86, 17.85], [2.88, 0.0, 18.71], [4.32, 3.57, 19.62], [2.88, 1.31, 20.13], [4.28, 2.23, 20.92], [2.84, 3.07, 21.76], [4.28, 0.89, 22.51], [2.85, 8.65, 23.13], [4.76, 4.58, 24.62], [2.87, 6.0, 6.74], [4.31, 6.52, 7.71], [2.88, 7.6, 8.48], [4.31, 5.32, 9.09], [2.88, 4.4, 9.91], [4.31, 7.94, 10.75], [2.88, 5.74, 11.26], [4.31, 6.6, 12.11], [2.88, 7.46, 12.97], [4.31, 5.26, 13.45], [2.88, 4.4, 14.31], [4.31, 7.94, 15.17], [2.88, 5.74, 15.65], [4.31, 6.6, 16.51], [2.88, 7.46, 17.37], [4.31, 5.26, 17.85], [2.88, 4.4, 18.71], [4.32, 7.98, 19.6], [2.9, 5.77, 20.0], [4.35, 6.61, 20.87], [2.92, 7.48, 21.72], [4.33, 5.24, 22.21], [2.79, 4.51, 23.01], [4.96, 7.64, 24.32], [5.75, 1.6, 6.74], [7.19, 2.12, 7.71], [5.75, 3.2, 8.48], [7.19, 0.92, 9.09], [5.75, 0.0, 9.91], [7.19, 3.54, 10.75], [5.75, 1.34, 11.26], [7.19, 2.2, 12.11], [5.75, 3.06, 12.97], [7.19, 0.86, 13.45], [5.75, 0.0, 14.31], [7.19, 3.54, 15.17], [5.75, 1.34, 15.65], [7.19, 2.2, 16.51], [5.75, 3.06, 17.37], [7.19, 0.86, 17.85], [5.75, 0.0, 18.71], [7.17, 3.55, 19.63], [5.73, 1.33, 20.17], [7.17, 2.21, 20.91], [5.71, 3.01, 21.9], [7.18, 0.85, 22.36], [5.73, 0.03, 23.19], [6.98, 3.72, 24.23], [5.75, 6.0, 6.74], [7.19, 6.52, 7.71], [5.75, 7.6, 8.48], [7.19, 5.32, 9.09], [5.75, 4.4, 9.91], [7.19, 7.94, 10.75], [5.75, 5.74, 11.26], [7.19, 6.6, 12.11], [5.75, 7.46, 12.97], [7.19, 5.26, 13.45], [5.75, 4.4, 14.31], [7.19, 7.94, 15.17], [5.75, 5.74, 15.65], [7.19, 6.6, 16.51], [5.75, 7.46, 17.37], [7.19, 5.26, 17.85], [5.75, 4.4, 18.71], [7.19, 7.96, 19.59], [5.8, 5.74, 20.11], [7.2, 6.65, 20.94], [5.77, 7.5, 21.81], [7.17, 5.37, 22.44], [5.74, 4.4, 23.07], [6.15, 1.06, 24.71], [3.59, 6.62, 39.34], [4.46, 0.46, 37.6], [3.59, 6.63, 35.67], [4.45, 0.47, 33.73], [3.59, 6.63, 31.88], [4.44, 0.41, 29.93], [3.54, 6.61, 27.97], [4.3, 0.54, 26.02], [5.32, 3.1, 39.34], [6.18, 5.74, 37.6], [5.32, 3.11, 35.67], [6.18, 5.75, 33.73], [5.32, 3.11, 31.88], [6.16, 5.76, 29.9], [5.45, 3.06, 27.97], [6.16, 5.89, 25.87], [0.14, 4.86, 39.34], [1.0, 7.5, 37.6], [0.14, 4.87, 35.67], [1.0, 7.51, 33.73], [0.14, 4.87, 31.88], [0.94, 7.34, 29.92], [0.18, 4.69, 27.93], [1.12, 7.68, 25.83], [1.87, 1.34, 39.34], [2.73, 3.98, 37.6], [1.87, 1.35, 35.67], [2.73, 3.99, 33.73], [1.86, 1.35, 31.88], [2.83, 3.95, 29.86], [1.69, 1.22, 28.33], [2.81, 3.86, 25.86], [7.04, 8.38, 39.34], [7.91, 2.22, 37.6], [7.04, 8.39, 35.67], [7.9, 2.23, 33.73], [7.04, 8.39, 31.88], [7.89, 2.32, 29.98], [7.1, 8.56, 28.14], [7.91, 2.16, 25.64]], "relaxed_positions_A": [[8.62, 1.6, 6.74], [1.44, 2.12, 7.71], [0.0, 3.2, 8.48], [1.44, 0.92, 9.09], [0.0, 0.0, 9.91], [1.44, 3.54, 10.75], [8.63, 1.34, 11.26], [1.44, 2.2, 12.11], [0.0, 3.06, 12.97], [1.44, 0.86, 13.45], [0.0, 0.0, 14.31], [1.44, 3.54, 15.17], [0.0, 1.34, 15.65], [1.44, 2.2, 16.51], [0.0, 3.06, 17.37], [1.44, 0.86, 17.85], [0.0, 0.0, 18.71], [1.43, 3.54, 19.55], [8.62, 1.31, 20.04], [1.39, 2.22, 20.91], [8.62, 3.0, 21.8], [1.47, 0.9, 22.29], [0.05, -0.01, 23.08], [8.35, 6.38, 24.76], [8.62, 6.0, 6.74], [1.44, 6.52, 7.71], [0.0, 7.6, 8.48], [1.44, 5.32, 9.09], [0.0, 4.4, 9.91], [1.44, 7.94, 10.75], [8.63, 5.74, 11.26], [1.44, 6.6, 12.11], [0.0, 7.46, 12.97], [1.44, 5.26, 13.45], [0.0, 4.4, 14.31], [1.44, 7.94, 15.17], [0.0, 5.74, 15.65], [1.44, 6.6, 16.51], [0.0, 7.46, 17.37], [1.44, 5.26, 17.85], [0.0, 4.4, 18.71], [1.44, 7.93, 19.55], [8.6, 5.74, 20.07], [1.43, 6.59, 20.86], [0.0, 7.5, 21.74], [1.43, 5.45, 22.29], [0.1, 4.83, 23.85], [1.92, 1.54, 25.54], [2.87, 1.6, 6.74], [4.31, 2.12, 7.71], [2.88, 3.2, 8.48], [4.31, 0.92, 9.09], [2.88, 0.0, 9.91], [4.31, 3.54, 10.75], [2.88, 1.34, 11.26], [4.31, 2.2, 12.11], [2.88, 3.06, 12.97], [4.31, 0.86, 13.45], [2.88, 0.0, 14.31], [4.31, 3.54, 15.17], [2.88, 1.34, 15.65], [4.31, 2.2, 16.51], [2.88, 3.06, 17.37], [4.31, 0.86, 17.85], [2.88, 0.0, 18.71], [4.33, 3.54, 19.57], [2.87, 1.32, 20.07], [4.3, 2.19, 20.9], [2.87, 3.06, 21.7], [4.26, 0.89, 22.44], [2.81, 8.68, 23.1], [4.77, 4.52, 24.59], [2.87, 6.0, 6.74], [4.31, 6.52, 7.71], [2.88, 7.6, 8.48], [4.31, 5.32, 9.09], [2.88, 4.4, 9.91], [4.31, 7.94, 10.75], [2.88, 5.74, 11.26], [4.31, 6.6, 12.11], [2.88, 7.46, 12.97], [4.31, 5.26, 13.45], [2.88, 4.4, 14.31], [4.31, 7.94, 15.17], [2.88, 5.74, 15.65], [4.31, 6.6, 16.51], [2.88, 7.46, 17.37], [4.31, 5.26, 17.85], [2.88, 4.4, 18.71], [4.32, 7.94, 19.54], [2.89, 5.74, 20.04], [4.34, 6.61, 20.9], [2.9, 7.49, 21.69], [4.32, 5.27, 22.22], [2.79, 4.45, 22.96], [5.3, 7.7, 24.37], [5.75, 1.6, 6.74], [7.19, 2.12, 7.71], [5.75, 3.2, 8.48], [7.19, 0.92, 9.09], [5.75, 0.0, 9.91], [7.19, 3.54, 10.75], [5.75, 1.34, 11.26], [7.19, 2.2, 12.11], [5.75, 3.06, 12.97], [7.19, 0.86, 13.45], [5.75, 0.0, 14.31], [7.19, 3.54, 15.17], [5.75, 1.34, 15.65], [7.19, 2.2, 16.51], [5.75, 3.06, 17.37], [7.19, 0.86, 17.85], [5.75, 0.0, 18.71], [7.18, 3.54, 19.57], [5.75, 1.35, 20.12], [7.23, 2.23, 20.93], [5.74, 3.01, 21.89], [7.21, 0.83, 22.31], [5.76, 0.14, 23.18], [7.1, 3.95, 24.34], [5.75, 6.0, 6.74], [7.19, 6.52, 7.71], [5.75, 7.6, 8.48], [7.19, 5.32, 9.09], [5.75, 4.4, 9.91], [7.19, 7.94, 10.75], [5.75, 5.74, 11.26], [7.19, 6.6, 12.11], [5.75, 7.46, 12.97], [7.19, 5.26, 13.45], [5.75, 4.4, 14.31], [7.19, 7.94, 15.17], [5.75, 5.74, 15.65], [7.19, 6.6, 16.51], [5.75, 7.46, 17.37], [7.19, 5.26, 17.85], [5.75, 4.4, 18.71], [7.18, 7.94, 19.56], [5.76, 5.74, 20.07], [7.17, 6.61, 20.96], [5.74, 7.54, 21.75], [7.15, 5.41, 22.43], [5.78, 4.4, 23.08], [5.97, 1.33, 24.57], [3.58, 6.63, 38.98], [4.44, 0.47, 37.24], [3.58, 6.64, 35.31], [4.44, 0.48, 33.37], [3.58, 6.64, 31.52], [4.47, 0.38, 29.67], [3.5, 6.56, 27.67], [4.25, 0.55, 25.93], [5.31, 3.11, 38.98], [6.17, 5.75, 37.24], [5.31, 3.13, 35.31], [6.17, 5.76, 33.37], [5.3, 3.12, 31.52], [6.16, 5.78, 29.57], [5.32, 3.07, 27.85], [6.21, 6.0, 25.7], [0.13, 4.87, 38.98], [0.99, 7.51, 37.24], [0.13, 4.88, 35.31], [0.99, 7.52, 33.37], [0.13, 4.88, 31.52], [0.93, 7.44, 29.66], [0.21, 4.79, 27.84], [1.08, 7.86, 25.87], [1.86, 1.35, 38.98], [2.72, 3.99, 37.24], [1.86, 1.37, 35.31], [2.72, 4.0, 33.37], [1.85, 1.36, 31.52], [2.8, 4.05, 29.65], [1.8, 1.33, 28.24], [2.76, 3.78, 25.79], [7.03, 8.39, 38.98], [7.9, 2.23, 37.24], [7.03, 8.4, 35.31], [7.89, 2.24, 33.37], [7.03, 8.4, 31.52], [7.84, 2.32, 29.67], [7.07, 8.53, 27.84], [7.93, 2.14, 25.58]], "largest_force_eV_per_A": 0.027}, "notes_on_the_results": {"warnings": ["The Fermi level has reached r²SCAN's own conduction band, whose carriers hold it back, so the barriers are less sure. The edges are read just behind the relaxed atoms.", "A negative barrier's size isn't reliable, since the edges were corrected after the charge had settled, and the k-mesh misses the band's extremum. It means that there is little or no barrier, and that the other is about the gap.", "The joined cell has rearranged, moving an atom of O in GeO₂ by 3.4 Å, and another search could end elsewhere.", "The crystals have begun to react or mix, and the values include that. These atoms have lost at least half of their shortest bonds to their own crystal, and are bonded to the other: 5 O of GeO₂ (from Ge to Pr)."]}, "run_times": ["structure search with the learned potential PET-MAD and D3 (184 atoms): 783 s on 16 vCPUs (AMD EPYC).", "r²SCAN+rVV10 potentials and edges of a bulk crystal in our DFT code (6 atoms): 4 s on 16 vCPUs (AMD EPYC).", "HSE06 band edges of a bulk crystal in our DFT code (6 atoms): 5 s on 16 vCPUs (AMD EPYC).", "r²SCAN+rVV10 relaxation of a slab in our DFT code, 2 runs (144 to 184 atoms): 175 to 778 s each on 16 vCPUs (AMD EPYC).", "r²SCAN+rVV10 single point of a slab in our DFT code (184 atoms): 182 s on 60 vCPUs (AMD EPYC).", "r²SCAN+rVV10 single point of a slab in our DFT code, 2 runs (40 to 144 atoms): 23 to 218 s each on 16 vCPUs (AMD EPYC, Intel Xeon).", "r²SCAN+rVV10 relaxation of a slab in our DFT code (40 atoms): 59 s on 16 vCPUs (AMD EPYC)."]}